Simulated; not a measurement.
{"series": "Co clusters on Si(111), with one CH₃ on each top Si atom", "what_changes": "the number of atoms", "about": "These values are gathered from the members' own records, and the series may have further members that aren't given here. A pair of members is compared in the methods that have both. The methods disagree on it if two put it in opposite orders, each by more than any stated margin, and it's otherwise too close to tell if one is within that margin. Signs are counted likewise. A percentage is null where the mean size is within the margin. Agreement between methods doesn't show that they're right.", "quantities": [{"quantity": "binding of the last atom, against a lone adatom, in eV", "methods_and_checks": ["Slab DFT in our DFT code, on the lowest flat and heaped clusters that a search with learned potentials and DFT found. Each semilocal method relaxed those, and any hybrid's or VASP's values are single points. A positive binding is a gain. One that breaks or much stretches a bond of the slab counts as reacted, and is used only where no other was found, or where most clusters react. A cluster is heaped if an atom sits on top of others, or stands over 1.2 Å above one and clearly further from the slab, so an upright one counts. Any other is called flat, and can be tilted, puckered or even three-dimensional. Either may be a saddle. This method missed our own marks against measurements. In r²SCAN+rVV10, dimers' binding on metals had a median error of 47% (0.09 eV; always guessing the measured median gives 34%), too strong in 6 of 14, with the right sign in 10 of 11 changes over 0.1 eV. Lone atoms' binding, nearly all on metals, had a median error of 26% (0.53 eV; always guessing the measured median gives 15%), too strong in 21 of 26, with the right sign in 48 of 62 changes over 0.1 eV. Whether the flat cluster of six is the lower gave the observed wetting in 50 of 59 pairs, and wrongly said 'wets' in 9 and 'does not wet' in 0, while guessing that metals alone are wetted gets 50. No nitride, silica or passivated face was among these. The search can miss a form's lowest cluster, and the slab, its mesh or a sheet's cell can be too small. A search of twice the effort from another seed, on 25 random pairs whose surface mostly stays intact, ended over 0.1 eV lower for 8 of 129 structures and as much higher for 1 (by at most 1.2 eV, or 11% of that one's binding against free atoms). It found 6 forms that the first hadn't, and missed 3. With a denser mesh (and a metal one layer thicker) or a wider sheet, the binding per atom of 12 clusters of four against free atoms moved by at most 0.09 eV (2%). Heaped less flat moved by at most 0.11 eV (10% of its mean size), but for one case whose new search missed the lowest heap, by 2.0 eV."], "members": [{"member": "2 atoms", "note": "Its flat form's atoms differ in height by 1.5 Å, so that form isn't a level layer. The cluster that the energies use lies wholly beneath the slab's top layer, so they say nothing of how the metal binds to this surface or wets it. A cluster on top may be only metastable, and bindings can't be compared between metals here. In PBEsol a structure is from another search. Its own record lists doubts.", "r²SCAN+rVV10": 0.36, "PBEsol": 0.46, "rev-vdW-DF2": 0.49, "HSE06+D3(BJ)": 0.11}, {"member": "3 atoms", "note": "Its flat form's atoms differ in height by 1.3 Å, so that form isn't a level layer. The cluster that the energies use lies wholly beneath the slab's top layer, so they say nothing of how the metal binds to this surface or wets it. A cluster on top may be only metastable, and bindings can't be compared between metals here. In PBEsol a structure is from another search. Its own record lists doubts.", "r²SCAN+rVV10": 0.75, "PBEsol": 0.97, "rev-vdW-DF2": 1.16}, {"member": "4 atoms", "note": "Its flat form's atoms differ in height by 1.8 Å, so that form isn't a level layer. The cluster that the energies use lies wholly beneath the slab's top layer, so they say nothing of how the metal binds to this surface or wets it. A cluster on top may be only metastable, and bindings can't be compared between metals here. Its own record lists doubts.", "r²SCAN+rVV10": 1.03, "PBEsol": 1.33, "rev-vdW-DF2": 1.17}, {"member": "5 atoms", "note": "Its flat form's atoms differ in height by 1.9 Å, so that form isn't a level layer. Its heaped form reaches 0.8 Å deeper than the flat one, into the surface or a hollow of it, and so isn't a mound on top. The cluster that the energies use lies wholly beneath the slab's top layer, so they say nothing of how the metal binds to this surface or wets it. A cluster on top may be only metastable, and bindings can't be compared between metals here. Its own record lists doubts.", "r²SCAN+rVV10": 1.14, "PBEsol": 1.35, "rev-vdW-DF2": 1.46}, {"member": "6 atoms", "note": "Its flat form's atoms differ in height by 2.2 Å, so that form isn't a level layer. The cluster that the energies use lies wholly beneath the slab's top layer, so they say nothing of how the metal binds to this surface or wets it. A cluster on top may be only metastable, and bindings can't be compared between metals here. In HSE06+D3(BJ) a structure is from another search. Its own record lists doubts.", "r²SCAN+rVV10": 2.08, "PBEsol": 2.2, "rev-vdW-DF2": 2.29}], "agreement": {"margin": 0.05, "all methods": {"on_each_member's_sign": {"agree": 5, "disagree": 0}, "on_each_pair's_order": {"agree": 8, "disagree": 0, "too_close_to_tell": 2}}, "PBEsol against r²SCAN+rVV10": {"on_each_member's_sign": {"agree": 5, "disagree": 0}, "on_each_pair's_order": {"agree": 9, "disagree": 0, "too_close_to_tell": 1}, "mean_difference": 0.19, "mean_absolute_difference_as_percent_of_the_mean_size": 17.7, "mean_absolute_difference_in_changes_between_members_as_percent_of_their_mean_size": 13.1}, "rev-vdW-DF2 against r²SCAN+rVV10": {"on_each_member's_sign": {"agree": 5, "disagree": 0}, "on_each_pair's_order": {"agree": 9, "disagree": 0, "too_close_to_tell": 1}, "mean_difference": 0.242, "mean_absolute_difference_as_percent_of_the_mean_size": 22.6, "mean_absolute_difference_in_changes_between_members_as_percent_of_their_mean_size": 19.3}}}, {"quantity": "energy per atom over the bulk metal, in eV", "methods_and_checks": ["Slab DFT in our DFT code, on the lowest flat and heaped clusters that a search with learned potentials and DFT found. Each semilocal method relaxed those, and any hybrid's or VASP's values are single points. A positive binding is a gain. One that breaks or much stretches a bond of the slab counts as reacted, and is used only where no other was found, or where most clusters react. A cluster is heaped if an atom sits on top of others, or stands over 1.2 Å above one and clearly further from the slab, so an upright one counts. Any other is called flat, and can be tilted, puckered or even three-dimensional. Either may be a saddle. This method missed our own marks against measurements. In r²SCAN+rVV10, dimers' binding on metals had a median error of 47% (0.09 eV; always guessing the measured median gives 34%), too strong in 6 of 14, with the right sign in 10 of 11 changes over 0.1 eV. Lone atoms' binding, nearly all on metals, had a median error of 26% (0.53 eV; always guessing the measured median gives 15%), too strong in 21 of 26, with the right sign in 48 of 62 changes over 0.1 eV. Whether the flat cluster of six is the lower gave the observed wetting in 50 of 59 pairs, and wrongly said 'wets' in 9 and 'does not wet' in 0, while guessing that metals alone are wetted gets 50. No nitride, silica or passivated face was among these. The search can miss a form's lowest cluster, and the slab, its mesh or a sheet's cell can be too small. A search of twice the effort from another seed, on 25 random pairs whose surface mostly stays intact, ended over 0.1 eV lower for 8 of 129 structures and as much higher for 1 (by at most 1.2 eV, or 11% of that one's binding against free atoms). It found 6 forms that the first hadn't, and missed 3. With a denser mesh (and a metal one layer thicker) or a wider sheet, the binding per atom of 12 clusters of four against free atoms moved by at most 0.09 eV (2%). Heaped less flat moved by at most 0.11 eV (10% of its mean size), but for one case whose new search missed the lowest heap, by 2.0 eV."], "members": [{"member": "2 atoms", "note": "Its flat form's atoms differ in height by 1.5 Å, so that form isn't a level layer. The cluster that the energies use lies wholly beneath the slab's top layer, so they say nothing of how the metal binds to this surface or wets it. A cluster on top may be only metastable, and bindings can't be compared between metals here. In PBEsol a structure is from another search. Its own record lists doubts.", "r²SCAN+rVV10": 1.44, "PBEsol": 0.95, "rev-vdW-DF2": 1.31}, {"member": "3 atoms", "note": "Its flat form's atoms differ in height by 1.3 Å, so that form isn't a level layer. The cluster that the energies use lies wholly beneath the slab's top layer, so they say nothing of how the metal binds to this surface or wets it. A cluster on top may be only metastable, and bindings can't be compared between metals here. In PBEsol a structure is from another search. Its own record lists doubts.", "r²SCAN+rVV10": 1.25, "PBEsol": 0.7, "rev-vdW-DF2": 1.01}, {"member": "4 atoms", "note": "Its flat form's atoms differ in height by 1.8 Å, so that form isn't a level layer. The cluster that the energies use lies wholly beneath the slab's top layer, so they say nothing of how the metal binds to this surface or wets it. A cluster on top may be only metastable, and bindings can't be compared between metals here. Its own record lists doubts.", "r²SCAN+rVV10": 1.08, "PBEsol": 0.49, "rev-vdW-DF2": 0.85}, {"member": "5 atoms", "note": "Its flat form's atoms differ in height by 1.9 Å, so that form isn't a level layer. Its heaped form reaches 0.8 Å deeper than the flat one, into the surface or a hollow of it, and so isn't a mound on top. The cluster that the energies use lies wholly beneath the slab's top layer, so they say nothing of how the metal binds to this surface or wets it. A cluster on top may be only metastable, and bindings can't be compared between metals here. Its own record lists doubts.", "r²SCAN+rVV10": 0.96, "PBEsol": 0.36, "rev-vdW-DF2": 0.7}, {"member": "6 atoms", "note": "Its flat form's atoms differ in height by 2.2 Å, so that form isn't a level layer. The cluster that the energies use lies wholly beneath the slab's top layer, so they say nothing of how the metal binds to this surface or wets it. A cluster on top may be only metastable, and bindings can't be compared between metals here. In HSE06+D3(BJ) a structure is from another search. Its own record lists doubts.", "r²SCAN+rVV10": 0.73, "PBEsol": 0.13, "rev-vdW-DF2": 0.46}], "agreement": {"margin": 0.04, "all methods": {"on_each_member's_sign": {"agree": 5, "disagree": 0}, "on_each_pair's_order": {"agree": 10, "disagree": 0}}, "PBEsol against r²SCAN+rVV10": {"on_each_member's_sign": {"agree": 5, "disagree": 0}, "on_each_pair's_order": {"agree": 10, "disagree": 0}, "mean_difference": -0.566, "mean_absolute_difference_as_percent_of_the_mean_size": 51.8, "mean_absolute_difference_in_changes_between_members_as_percent_of_their_mean_size": 15.8}, "rev-vdW-DF2 against r²SCAN+rVV10": {"on_each_member's_sign": {"agree": 5, "disagree": 0}, "on_each_pair's_order": {"agree": 10, "disagree": 0}, "mean_difference": -0.226, "mean_absolute_difference_as_percent_of_the_mean_size": 20.7, "mean_absolute_difference_in_changes_between_members_as_percent_of_their_mean_size": 18.1}}}]}